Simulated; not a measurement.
{"material": "Fm-3m YP(100) on R3m MoS₂(0001)", "family": "metals on semiconductors and insulators", "design": {"substrate": "MoS2 R3m", "film": "YP", "fit": 1}, "method": "One abrupt interface between two stoichiometric slabs in vacuum, at 0 K, with the film strained to the substrate. Indices are on the axes of each space group's standard setting. Each crystal was relaxed beforehand in r²SCAN+rVV10 in VASP. The learned potential PET-MAD ranked its faces and endings, and with D3 chose the arrangement, and but for magnetic metals and some other magnets set the film's thinning and inner displacements and each slab's far face, which DFT holds as they are. r²SCAN+rVV10 in our DFT code (PAW, 480 eV, dipole correction) relaxed up to 6 Å on each side of the interface, and the same atoms of each slab alone, for up to three pairs of endings. The values are those of the pair with the highest work of separation less the cost of its two cuts, which is the potential's less what the bare slabs gain in DFT. Band edges are those of the unstrained bulk crystals in HSE06, plus any spin–orbit shift from r²SCAN in VASP, lined up by the atoms' potentials in each slab's middle, and followed to the interface along any field there.", "check_against_measurements": {"summary": "The barriers were compared with published measurements on 249 pairs, whatever face was measured and with a pair's two barriers related by its measured gap, and were 0.45 eV off for electrons and 0.53 for holes (root mean square), with the largest misses on wide gaps. Their differences between two substrates under one metal beat predicting none, though for electrons only narrowly without the gaps of over 5 eV, but those between two metals on one substrate didn't: they were 0.44 eV off against 0.38, though 70% of those measured at 0.2 eV or more had the right sign. The works were compared with those of 62 pairs, mostly from liquid drops on ceramics or glass and then raised by 28% (the median by which the solid metals' calculated surface energies exceed their liquids' measured surface tensions), and were 0.76 J/m² too high on average, most of all on nitrides, SiC and diamond, and their differences were worse than predicting none (1.04 against 0.54 J/m²). The dipole is unchecked. Where two metals' barriers were calculated to differ by 0.65 eV or more, the measured difference was typically a third of that, so a ranking of metals is the calculation's, and may not hold in real contacts. The 25 electron barriers that were calculated at 0.6 eV or less, with 1.5 eV or more for holes, were 0.5 eV too low on average. About a fifth of the library was added after this comparison: most of its magnets, ordered alloys and semimetals, every crystal of over 24 atoms, and those with Pr, Nd or a noble gas. Eleven electron barriers with those metals, seven of them Cr's, were then 0.77 eV off, or 0.43 without Cr on BN, which was 2.2 eV too low. Three more were stopped unfinished.", "properties": {"electron barrier": {"bar": "missed, with an error in a change of substrate of 0.63 eV, against a bar of 0.40 and 1.31 for predicting no change", "least_change_taken_as_resolved": "0.65 eV"}, "hole barrier": {"bar": "missed, with an error in a change of substrate of 0.80 eV, against a bar of 0.40 and 1.71 for predicting no change", "least_change_taken_as_resolved": "0.8 eV"}}, "failed": {"a barrier's change between two metals on one substrate": "an error of 0.44 eV, against a bar of 0.40 and 0.38 for predicting no change", "work of separation": "an error in a change of 1.04 J/m², against a bar of 0.45 and 0.54 for predicting no change"}}, "known_limit": "Against measurements of liquid metals on crystals with a gap, this method's works of separation did worse than predicting no change. They are those of ideal, clean faces, and can be many times the measured ones, above all on diamond, SiC and nitrides. Our DFT code often warns that a k-mesh, which is shifted off Γ, lacks the crystal's symmetry. For 107 bulk crystals with that warning, the HSE06 gaps were within 0.1 eV of VASP's. Its effect on the slabs is untested.", "warnings": ["Nothing tests how far the two crystals would react in time, or whether this interface could be grown. Other faces, endings or oxygen contents can give very different values."], "caution": "Some of these results are doubtful; see the notes after them.", "substrate": {"formula": "MoS2", "space_group": "R3m", "lattice_lengths_A": [3.178, 3.178, 18.608], "face": "(0001)", "cells_in_the_ending": 1, "outer_planes_before_relaxing": "S, Mo at 1.6 Å", "on_the_relaxed_bare_face": "each element's outermost atom lies at a depth of 0.0 Å for S and 1.6 Å for Mo", "hse06_gap_eV": 1.41, "r2scan_rvv10_gap_without_spin_orbit_coupling_eV": 1.02, "spin_orbit_coupling_included": true, "bare_ionisation_energy_eV": 5.74, "bare_electron_affinity_eV": 4.33}, "film": {"formula": "YP", "space_group": "Fm-3m", "lattice_lengths_A": [5.67, 5.67, 5.67], "face": "(100)", "cells_in_the_ending": 1, "outer_planes_before_relaxing": "YP, YP at 2.8 Å", "on_the_relaxed_bare_face": "each element's outermost atom lies at a depth of 0.0 Å for P and 0.1 Å for Y", "note": "The lattice lengths are the unstrained crystal's, and the bare levels the strained film's.", "bare_work_function_eV": 4.01}, "fit": "5 cells of YP(100) on 9 of MoS₂(0001), with [001] along [10-10], in 78.7 Å² and 158 atoms; the film is strained by +0.9% and −2.9% in the plane and +0.4% along its normal", "values": {"electron_barrier_eV": 0.3, "hole_barrier_eV": 1.11, "work_of_separation_J_per_m2": 0.44, "shortest_distance_across_A": 3.39, "interface_dipole_eV": -0.61}, "standard_errors": {}, "definitions": {"electron_barrier_eV": "The substrate's conduction edge less the Fermi level.", "hole_barrier_eV": "The Fermi level less the substrate's valence edge.", "work_of_separation_J_per_m2": "The energy to part the interface into two relaxed slabs, with the film still strained.", "shortest_distance_across_A": "The shortest distance between an atom of the substrate and one of the film.", "interface_dipole_eV": "How far joining raises the film's levels against the substrate's, from where a common vacuum level puts them."}, "search": ["the learned potential PET-MAD, with D3's dispersion, relaxed 32 placings, and has a work of separation of 0.60 J/m² for this one", "MoS₂ ends, before relaxing and in one cell of its face, in S, Mo at 1.6 Å", "YP ends, before relaxing and in one cell of its face, in YP, YP at 2.8 Å"], "other_endings": [], "bonding": "shortest distance across 3.39 Å (P–S, the film's atom first); contacts within 1.17 times their covalent radii and 0.7 Å of both atoms' shortest: Y–S 3.8 per nm² at 3.40–3.41 Å", "structure": {"cell_A": [[0.0, 5.504, 0.0], [-14.299, -2.752, 0.0], [0.0, 0.0, 50.4]], "symbols": "S Mo S S Mo S S Mo S S Mo S S Mo S S Mo S S Mo S S Mo S S Mo S S Mo S S Mo S S Mo S S Mo S S Mo S S Mo S S Mo S S Mo S S Mo S S Mo S S Mo S S Mo S S Mo S S Mo S S Mo S S Mo S S Mo S S Mo S S Mo S S Mo S S Mo S S Mo S S Mo S S Mo S S Mo S S Mo S S Mo S Y P Y P Y P Y P Y P Y P Y P Y P Y P Y P Y P Y P Y P Y P Y P Y P Y P Y P Y P Y P Y P Y P Y P Y P Y P", "substrate_atoms": 108, "positions_from_the_learned_potential_A": [[-11.12, 0.93, 7.17], [-11.12, 2.76, 8.72], [-11.12, 0.93, 10.28], [-12.71, 0.0, 13.31], [-12.71, 1.83, 14.87], [-12.71, 0.0, 16.42], [-12.71, 1.83, 19.52], [-11.12, 0.92, 21.07], [-12.71, 1.83, 22.62], [-11.12, 0.89, 25.64], [-11.12, 2.73, 27.2], [-11.12, 0.87, 28.75], [-7.95, 0.93, 7.17], [-7.95, 2.76, 8.72], [-7.95, 0.93, 10.28], [-9.53, 0.0, 13.31], [-9.53, 1.83, 14.87], [-9.53, 0.0, 16.42], [-9.53, 1.83, 19.52], [-7.94, 0.92, 21.07], [-9.53, 1.83, 22.62], [-7.95, 0.91, 25.64], [-7.94, 2.76, 27.19], [-7.95, 0.93, 28.75], [-9.53, -1.83, 7.17], [-9.54, 0.01, 8.72], [-9.53, -1.82, 10.28], [-11.12, 2.75, 13.31], [-11.12, -0.92, 14.87], [-11.12, 2.75, 16.42], [-11.12, -0.92, 19.52], [-9.53, 3.67, 21.07], [-11.12, -0.92, 22.62], [-9.54, 3.66, 25.63], [-9.53, -0.02, 27.2], [-9.54, 3.65, 28.75], [-4.77, 0.93, 7.17], [-4.77, 2.76, 8.72], [-4.77, 0.93, 10.28], [-6.36, 0.0, 13.31], [-6.36, 1.83, 14.87], [-6.36, 0.0, 16.42], [-6.36, 1.83, 19.52], [-4.77, 0.92, 21.07], [-6.36, 1.83, 22.62], [-4.76, 0.9, 25.64], [-4.77, 2.73, 27.2], [-4.76, 0.88, 28.75], [-6.36, 3.68, 7.17], [-6.36, 0.01, 8.72], [-6.36, 3.68, 10.28], [-7.94, 2.75, 13.31], [-7.94, -0.92, 14.87], [-7.94, 2.75, 16.42], [-7.94, -0.92, 19.52], [-6.36, 3.67, 21.07], [-7.94, -0.92, 22.62], [-6.35, 3.66, 25.63], [-6.35, -0.01, 27.19], [-6.35, 3.67, 28.75], [-1.59, 0.93, 7.17], [-1.59, 2.76, 8.72], [-1.59, 0.93, 10.28], [-3.18, 0.0, 13.31], [-3.18, 1.83, 14.87], [-3.18, 0.0, 16.42], [-3.18, 1.83, 19.52], [-1.59, 0.92, 21.07], [-3.18, 1.83, 22.62], [-1.59, 0.91, 25.63], [-1.59, 2.74, 27.19], [-1.59, 0.92, 28.75], [-3.18, 3.68, 7.17], [-3.18, 0.01, 8.72], [-3.18, 3.68, 10.28], [-4.77, 2.75, 13.31], [-4.77, 4.59, 14.87], [-4.77, 2.75, 16.42], [-4.77, -0.92, 19.52], [-3.18, 3.67, 21.07], [-4.77, -0.92, 22.62], [-3.18, 3.65, 25.64], [-3.17, -0.03, 27.2], [-3.18, 3.63, 28.75], [-12.71, -1.83, 7.17], [-12.71, 0.01, 8.72], [-12.71, -1.82, 10.28], [-0.0, 0.0, 13.31], [-0.0, 1.83, 14.87], [-14.3, -2.75, 16.42], [-0.0, 1.83, 19.52], [-12.71, -1.83, 21.07], [-14.3, -0.92, 22.62], [-12.7, -1.85, 25.64], [-12.71, -0.02, 27.2], [-12.7, -1.86, 28.75], [-0.0, 3.68, 7.17], [-0.0, 0.01, 8.72], [-0.0, 3.68, 10.28], [-1.59, 2.75, 13.31], [-1.59, 4.59, 14.87], [-1.59, 2.75, 16.42], [-1.59, 4.59, 19.52], [-0.0, 3.67, 21.07], [-1.59, 4.59, 22.62], [-14.29, 0.91, 25.64], [-14.3, -2.75, 27.19], [-14.3, 0.93, 28.75], [-13.98, 2.25, 43.11], [-13.98, -0.5, 43.23], [-13.98, -0.5, 40.37], [-13.98, 2.25, 40.35], [-13.98, 2.25, 37.52], [-13.98, -0.5, 37.52], [-13.98, -0.5, 34.67], [-13.98, 2.25, 34.68], [-13.97, 2.25, 31.85], [-13.97, -0.51, 31.91], [-5.4, -0.5, 43.11], [-5.4, 2.25, 43.23], [-5.4, 2.25, 40.37], [-5.4, -0.5, 40.35], [-5.4, -0.5, 37.52], [-5.4, 2.25, 37.52], [-5.4, 2.25, 34.67], [-5.4, -0.5, 34.69], [-5.4, -0.5, 31.86], [-5.4, 2.26, 31.92], [-2.54, 2.25, 43.11], [-2.54, 5.01, 43.23], [-2.54, 5.0, 40.37], [-2.54, 2.25, 40.35], [-2.54, 2.25, 37.52], [-2.54, 5.0, 37.52], [-2.54, 5.0, 34.67], [-2.54, 2.25, 34.69], [-2.54, 2.25, 31.85], [-2.54, 5.01, 31.91], [-11.12, -0.5, 43.11], [-11.12, 2.25, 43.23], [-11.12, 2.25, 40.37], [-11.12, -0.5, 40.35], [-11.12, -0.5, 37.52], [-11.12, 2.25, 37.52], [-11.12, 2.26, 34.67], [-11.12, -0.49, 34.68], [-11.11, -0.49, 31.85], [-11.11, 2.27, 31.92], [-8.26, 2.25, 43.11], [-8.26, -0.5, 43.23], [-8.26, -0.5, 40.37], [-8.26, 2.25, 40.35], [-8.26, 2.25, 37.52], [-8.26, -0.5, 37.52], [-8.26, -0.5, 34.67], [-8.26, 2.25, 34.69], [-8.25, 2.24, 31.86], [-8.26, -0.51, 31.91]], "relaxed_positions_A": [[-11.12, 0.93, 7.17], [-11.12, 2.76, 8.72], [-11.12, 0.93, 10.28], [-12.71, 0.0, 13.31], [-12.71, 1.83, 14.87], [-12.71, 0.0, 16.42], [-12.71, 1.83, 19.52], [-11.12, 0.92, 21.07], [-12.71, 1.83, 22.62], [-11.12, 0.9, 25.67], [-11.12, 2.73, 27.23], [-11.12, 0.88, 28.79], [-7.95, 0.93, 7.17], [-7.95, 2.76, 8.72], [-7.95, 0.93, 10.28], [-9.53, 0.0, 13.31], [-9.53, 1.83, 14.87], [-9.53, 0.0, 16.42], [-9.53, 1.83, 19.52], [-7.94, 0.92, 21.07], [-9.53, 1.83, 22.62], [-7.95, 0.92, 25.67], [-7.94, 2.76, 27.22], [-7.95, 0.93, 28.78], [-9.53, -1.83, 7.17], [-9.54, 0.01, 8.72], [-9.53, -1.82, 10.28], [-11.12, 2.75, 13.31], [-11.12, -0.92, 14.87], [-11.12, 2.75, 16.42], [-11.12, -0.92, 19.52], [-9.53, 3.67, 21.07], [-11.12, -0.92, 22.62], [-9.54, 3.66, 25.67], [-9.53, -0.01, 27.22], [-9.54, 3.65, 28.78], [-4.77, 0.93, 7.17], [-4.77, 2.76, 8.72], [-4.77, 0.93, 10.28], [-6.36, 0.0, 13.31], [-6.36, 1.83, 14.87], [-6.36, 0.0, 16.42], [-6.36, 1.83, 19.52], [-4.77, 0.92, 21.07], [-6.36, 1.83, 22.62], [-4.76, 0.9, 25.67], [-4.77, 2.73, 27.23], [-4.76, 0.88, 28.79], [-6.36, 3.68, 7.17], [-6.36, 0.01, 8.72], [-6.36, 3.68, 10.28], [-7.94, 2.75, 13.31], [-7.94, -0.92, 14.87], [-7.94, 2.75, 16.42], [-7.94, -0.92, 19.52], [-6.36, 3.67, 21.07], [-7.94, -0.92, 22.62], [-6.35, 3.66, 25.67], [-6.36, -0.0, 27.22], [-6.35, 3.67, 28.78], [-1.59, 0.93, 7.17], [-1.59, 2.76, 8.72], [-1.59, 0.93, 10.28], [-3.18, 0.0, 13.31], [-3.18, 1.83, 14.87], [-3.18, 0.0, 16.42], [-3.18, 1.83, 19.52], [-1.59, 0.92, 21.07], [-3.18, 1.83, 22.62], [-1.59, 0.91, 25.67], [-1.59, 2.75, 27.22], [-1.59, 0.92, 28.78], [-3.18, 3.68, 7.17], [-3.18, 0.01, 8.72], [-3.18, 3.68, 10.28], [-4.77, 2.75, 13.31], [-4.77, 4.59, 14.87], [-4.77, 2.75, 16.42], [-4.77, -0.92, 19.52], [-3.18, 3.67, 21.07], [-4.77, -0.92, 22.62], [-3.18, 3.65, 25.67], [-3.18, -0.02, 27.23], [-3.18, 3.64, 28.79], [-12.71, -1.83, 7.17], [-12.71, 0.01, 8.72], [-12.71, -1.82, 10.28], [0.0, 0.0, 13.31], [0.0, 1.83, 14.87], [-14.3, -2.75, 16.42], [0.0, 1.83, 19.52], [-12.71, -1.83, 21.07], [-14.3, -0.92, 22.62], [-12.7, -1.85, 25.67], [-12.71, -0.01, 27.22], [-12.71, -1.85, 28.78], [-0.0, 3.68, 7.17], [-0.0, 0.01, 8.72], [-0.0, 3.68, 10.28], [-1.59, 2.75, 13.31], [-1.59, 4.59, 14.87], [-1.59, 2.75, 16.42], [-1.59, 4.59, 19.52], [0.0, 3.67, 21.07], [-1.59, 4.59, 22.62], [-14.3, 0.92, 25.67], [-14.3, -2.75, 27.22], [-14.3, 0.93, 28.78], [-13.98, 2.26, 43.13], [-13.97, -0.49, 43.25], [-13.98, -0.49, 40.4], [-13.98, 2.26, 40.37], [-13.98, 2.26, 37.55], [-13.98, -0.49, 37.55], [-13.98, -0.49, 34.7], [-13.98, 2.26, 34.7], [-13.98, 2.25, 31.9], [-13.98, -0.5, 31.87], [-5.4, -0.49, 43.13], [-5.39, 2.26, 43.25], [-5.4, 2.26, 40.4], [-5.4, -0.49, 40.37], [-5.4, -0.49, 37.55], [-5.4, 2.26, 37.55], [-5.4, 2.26, 34.7], [-5.4, -0.49, 34.7], [-5.4, -0.49, 31.91], [-5.4, 2.27, 31.88], [-2.54, 2.26, 43.13], [-2.54, 5.01, 43.25], [-2.54, 5.01, 40.4], [-2.54, 2.26, 40.37], [-2.54, 2.26, 37.55], [-2.54, 5.01, 37.55], [-2.54, 5.01, 34.7], [-2.54, 2.26, 34.7], [-2.54, 2.26, 31.91], [-2.54, 5.02, 31.88], [-11.12, -0.49, 43.13], [-11.11, 2.26, 43.25], [-11.12, 2.26, 40.4], [-11.12, -0.49, 40.37], [-11.12, -0.49, 37.55], [-11.12, 2.26, 37.55], [-11.12, 2.26, 34.7], [-11.12, -0.49, 34.71], [-11.12, -0.48, 31.91], [-11.12, 2.28, 31.88], [-8.26, 2.26, 43.13], [-8.25, -0.49, 43.25], [-8.26, -0.49, 40.4], [-8.26, 2.26, 40.37], [-8.26, 2.26, 37.55], [-8.26, -0.49, 37.55], [-8.26, -0.49, 34.7], [-8.26, 2.26, 34.7], [-8.26, 2.25, 31.91], [-8.26, -0.5, 31.87]], "largest_force_eV_per_A": 0.02}, "notes_on_the_results": {"warnings": ["YP has few states at its Fermi level, which its faces, strain or doping can therefore move, and it's calculated without spin–orbit coupling."]}, "run_times": ["structure search with the learned potential PET-MAD and D3 (158 atoms): 176 s on 16 vCPUs (AMD EPYC).", "r²SCAN+rVV10 potentials and edges of a bulk crystal in our DFT code (3 atoms): 9 s on 16 vCPUs (AMD EPYC).", "HSE06 band edges of a bulk crystal in our DFT code (3 atoms): 17 s on 16 vCPUs (AMD EPYC).", "r²SCAN+rVV10 relaxation of a slab in our DFT code, 3 runs (50 to 158 atoms): 41 to 659 s each on 16 vCPUs (AMD EPYC).", "r²SCAN+rVV10 single point of a slab in our DFT code, 2 runs (108 to 158 atoms): 160 to 595 s each on 60 vCPUs (AMD EPYC, Intel Xeon).", "r²SCAN+rVV10 single point of a slab in our DFT code (50 atoms): 82 s on 16 vCPUs (AMD EPYC)."]}